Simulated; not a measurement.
{"formula": "Ti10ZnSb5", "space_group": "I422", "property": "plasma frequency and Fermi velocity", "method": {"name": "r²SCAN", "program": "The DFT code and BoltzTraP2 26.3.1", "known_error": "In our tests on 28 metals, its plasma frequencies missed the measured ones by 13% in the median and were mostly too high, most of all in the magnets Fe and FeSn, at 1.7 and 2.6 times the measured."}, "notes": ["BoltzTraP2 interpolated the bands from 468 irreducible k-points. The sums over the Fermi surface are at 300 K, without spin–orbit coupling. The plasma frequency is Drude's, unscreened. All electrons are taken to have one mean free path λ, which isn't calculated. Correlations that make electrons heavier are left out."], "structure": {"cell": {"a": 10.473, "c": 5.26}, "sites": [["Ti", "4c", 0, 0.5, 0], ["Ti", "16k", 0.076, 0.2223, 0.2425], ["Zn", "2a", 0, 0, 0], ["Sb", "2b", 0, 0, 0.5], ["Sb", "8j", 0.1635, 0.6635, 0.25]], "relaxed_in": "r²SCAN", "starting_structure": "a guess, made by putting other elements into another crystal's structure, and relaxing or resizing it with learned potentials"}, "values": {"plasma_frequency_eV": 2.09, "rms_fermi_velocity_1e5_m_per_s": 1.93, "resistivity_times_mean_free_path_1e-16_ohm_m2": 24.4, "lowest_plasma_frequency_eV": 1.54, "highest_plasma_frequency_eV": 2.89, "resistivity_times_mean_free_path_along_best_axis_1e-16_ohm_m2": 14.3, "resistivity_times_mean_free_path_along_worst_axis_1e-16_ohm_m2": 37.9}, "ground_state": {"method": "r²SCAN", "program": "dft", "energy_above_hull_meV_per_atom": 0, "magnetic_order": "none"}, "notes_on_the_results": {"notes": ["The plasma frequency is 1.54 eV in the ab plane and 2.89 along c, with a root mean square of 2.09. On their own k-mesh, these sums have 0.81 states per eV and atom at the Fermi level.", "The resistivity times λ is 37.9 × 10⁻¹⁶ Ω m² in the ab plane and 14.3 along c, with a harmonic mean of 24.4."]}, "run_times": {"this_property": ["r²SCAN single point with band energies, 7 runs (16 atoms, 160 k-points): from 15 s (bands at 42 k-points) to 70 s (bands at 320 k-points) on 16 vCPUs (AMD EPYC), summing to 5.6 min.", "BoltzTraP2, band interpolation and Boltzmann transport, 4 runs (16 atoms, 9 bands): from 3 s (42 irreducible k-points) to 4 s (468 irreducible k-points) on 4 vCPUs (Intel Xeon), summing to 13 s.", "Together these used 90 vCPU-minutes."]}}